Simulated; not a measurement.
{"series": "Adsorption of the compounds MCl4 on Ge(100)-(2×1), with one OH and one H on each dimer, and every OH on the same side of the row, beyond DFT", "what_changes": "the central atom M", "about": "These values are gathered from the members' own records, and the series may have further members that aren't given here. A pair of members is compared in the methods that have both. The methods disagree on it if two put it in opposite orders, each by more than any stated margin, and it's otherwise too close to tell if one is within that margin. Signs are counted likewise. A percentage is null where the mean size is within the margin. Agreement between methods doesn't show that they're right.", "quantities": [{"quantity": "adsorption energy, in eV", "methods_and_checks": ["Plane-wave PAW DFT, with one adsorbate in a periodic slab's cell. A learned potential proposed the poses, r²SCAN+rVV10 relaxed the best, and the other functionals took its lowest structure, which they relaxed again on metals and left as it was elsewhere, so another form may be lower in them. Each value is for the lowest structure found in which the adsorbate stays whole, counted from the clean slab and the free adsorbate, and is negative for binding. A member that reacted in every start, or in effect in its lowest structure, is missing. Reactions weren't searched for and no barrier was calculated, so a member with no remark on a lower product may be only metastable too. Members can also differ in their cell, as each one's coverage shows, and unlike surfaces in their slab's thickness and in how fully they're ended. The methods beyond DFT are single points on r²SCAN+rVV10's structures. The RPA takes the whole slab and PBEsol's orbitals, and rSE adds renormalised single excitations. A CCSD(T)-corrected value is RPA+rSE's on the slab, or failing that r²SCAN+rVV10's, plus CCSD(T)'s difference from it on a capped cluster."], "members": [{"member": "SiCl4", "note": "0.8 per nm²; Si bonded to the surface's O at 1.72 Å, hydrogen-bonded; the search also met a lower product of a reaction, at -1.51 eV in r²SCAN+rVV10; in r²SCAN+rVV10 its class is unchecked against measurements; in RPA+rSE its class is unchecked against measurements; a value beyond DFT has a doubt", "RPA+rSE": -0.56, "RPA": -0.29, "r²SCAN+rVV10": -0.51, "rev-vdW-DF2": -0.49, "RPBE-D3": -0.21, "HSE06-D3": -0.6, "ωB97M-V": -0.59}, {"member": "TiCl4", "note": "0.8 per nm²; Ti bonded to the surface's O at 2.08 Å, hydrogen-bonded; in r²SCAN+rVV10 its class is unchecked against measurements; in RPA+rSE its class is unchecked against measurements", "RPA+rSE": -1.43, "RPA": -1.05, "r²SCAN+rVV10": -1.2, "rev-vdW-DF2": -1.04, "RPBE-D3": -0.97, "HSE06-D3": -1.28, "ωB97M-V": -1.27}, {"member": "HfCl4", "note": "0.8 per nm²; Hf bonded to the surface's O at 2.26 Å; the search also met a lower product of a reaction, at -1.74 eV in r²SCAN+rVV10; in r²SCAN+rVV10 its class is unchecked against measurements; in RPA+rSE its class is unchecked against measurements", "RPA+rSE": -1.81, "RPA": -1.58, "r²SCAN+rVV10": -1.66, "rev-vdW-DF2": -1.42, "RPBE-D3": -1.21, "HSE06-D3": -1.77, "ωB97M-V": -1.87}], "agreement": {"margin": 0.05, "all methods": {"on_each_member's_sign": {"agree": 3, "disagree": 0}, "on_each_pair's_order": {"agree": 3, "disagree": 0}}, "RPA against RPA+rSE": {"on_each_member's_sign": {"agree": 3, "disagree": 0}, "on_each_pair's_order": {"agree": 3, "disagree": 0}, "mean_difference": 0.293, "mean_absolute_difference_as_percent_of_the_mean_size": 23.2, "mean_absolute_difference_in_changes_between_members_as_percent_of_their_mean_size": 12.0}, "r²SCAN+rVV10 against RPA+rSE": {"on_each_member's_sign": {"agree": 3, "disagree": 0}, "on_each_pair's_order": {"agree": 3, "disagree": 0}, "mean_difference": 0.143, "mean_absolute_difference_as_percent_of_the_mean_size": 11.3, "mean_absolute_difference_in_changes_between_members_as_percent_of_their_mean_size": 14.4}, "rev-vdW-DF2 against RPA+rSE": {"on_each_member's_sign": {"agree": 3, "disagree": 0}, "on_each_pair's_order": {"agree": 3, "disagree": 0}, "mean_difference": 0.283, "mean_absolute_difference_as_percent_of_the_mean_size": 22.4, "mean_absolute_difference_in_changes_between_members_as_percent_of_their_mean_size": 25.6}, "RPBE-D3 against RPA+rSE": {"on_each_member's_sign": {"agree": 3, "disagree": 0}, "on_each_pair's_order": {"agree": 3, "disagree": 0}, "mean_difference": 0.47, "mean_absolute_difference_as_percent_of_the_mean_size": 37.1, "mean_absolute_difference_in_changes_between_members_as_percent_of_their_mean_size": 20.0}, "HSE06-D3 against RPA+rSE": {"on_each_member's_sign": {"agree": 3, "disagree": 0}, "on_each_pair's_order": {"agree": 3, "disagree": 0}, "mean_difference": 0.05, "mean_absolute_difference_as_percent_of_the_mean_size": 6.1, "mean_absolute_difference_in_changes_between_members_as_percent_of_their_mean_size": 15.2}, "ωB97M-V against RPA+rSE": {"on_each_member's_sign": {"agree": 3, "disagree": 0}, "on_each_pair's_order": {"agree": 3, "disagree": 0}, "mean_difference": 0.0233, "mean_absolute_difference_as_percent_of_the_mean_size": 6.6, "mean_absolute_difference_in_changes_between_members_as_percent_of_their_mean_size": 17.6}}}]}